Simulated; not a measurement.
{"formula": "Sc2GeN", "space_group": "R-3m", "property": "electron–phonon coupling and superconductivity", "method": {"name": "An attempt at harmonic phonons and their coupling to the electrons by linear response in r²SCAN, without spin–orbit coupling", "program": "dft", "known_error": "In our tests, several metals that have been made had an imaginary phonon in PBEsol, and of the 48 that didn't, three had one in r²SCAN."}, "structure": {"cell": {"a": 3.245, "c": 20.168}, "sites": [["Sc", "6c", 0, 0, 0.2271], ["Ge", "3a", 0, 0, 0], ["N", "3b", 0, 0, 0.5]], "relaxed_in": "r²SCAN", "starting_structure": "a guess, made by putting other elements into a known structure and scaling its cell"}, "values": {"electron_phonon_coupling_lambda": null, "superconducting_temperature_K": null}, "ground_state": {"method": "r²SCAN", "program": "dft", "energy_above_hull_meV_per_atom": 115, "magnetic_order": "none"}, "notes_on_the_results": {"notes": ["No value is given. In r²SCAN it has an imaginary harmonic phonon, of 2.0i meV at q = (0.4, 0, 1) in the reciprocal axes of the cell that is given, which is small enough to be an error of the meshes or the functional. In that phonon, Ge has 73% of the atoms' mean square displacement and Sc 24%. That displacement is 72% in the plane of a and b and 28% along c. Of the mean square motion between Ge and its nearest neighbours (Sc), 3% is along the bonds and the rest across them. There were 2 runs, in which the phonons' mesh, the k-points and the Fermi surface's mesh stood for supercells of the following widths. At 12, 35 and 92 Å, a calculated phonon was imaginary, at 2.5i meV. At 12, 46 and 92 Å, a calculated phonon was imaginary, at 2.0i meV."]}, "run_times": {"this_property": ["r²SCAN single point (4 atoms, 196 k-points): 5 s on 4 vCPUs (AMD EPYC).", "r²SCAN relaxation (4 atoms, 722 k-points, 4 steps): 9 s on 4 vCPUs (AMD EPYC).", "r²SCAN relaxation (4 atoms, 3,200 k-points, 3 steps): 8 s on 16 vCPUs (Intel Xeon).", "r²SCAN DFPT electron–phonon coupling with its ground state, Boltzmann resistivity and Eliashberg equations, completed despite an imaginary phonon (4 atoms, 675 k-points, 25-point q-mesh, 12,800-point fine k- and q-mesh): 21 min on 16 vCPUs (AMD EPYC).", "r²SCAN DFPT electron–phonon coupling with its ground state, Boltzmann resistivity and Eliashberg equations, completed despite an imaginary phonon (4 atoms, 1,600 k-points, 25-point q-mesh, 12,800-point fine k- and q-mesh): 15 min on 60 vCPUs (Intel Xeon).", "Together these used 20 vCPU-hours."]}}